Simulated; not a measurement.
{"material": "Fm-3m NdS(100) on F-43m CdSe(100)", "family": "metals on semiconductors and insulators", "design": {"substrate": "CdSe F-43m", "film": "NdS", "fit": 1}, "method": "One abrupt interface between two stoichiometric slabs in vacuum, at 0 K, with the film strained to the substrate. Indices are on the axes of each space group's standard setting. Each crystal was relaxed beforehand in r²SCAN+rVV10 in VASP. The learned potential PET-MAD ranked its faces and endings, and with D3 chose the arrangement, and but for magnetic metals and some other magnets set the film's thinning and inner displacements and each slab's far face, which DFT holds as they are. r²SCAN+rVV10 in our DFT code (PAW, 480 eV, dipole correction) relaxed up to 6 Å on each side of the interface, and the same atoms of each slab alone, for up to three pairs of endings. The values are those of the pair with the highest work of separation less the cost of its two cuts, which is the potential's less what the bare slabs gain in DFT. Band edges are those of the unstrained bulk crystals in HSE06, plus any spin–orbit shift from r²SCAN in VASP, lined up by the atoms' potentials in each slab's middle, and followed to the interface along any field there.", "check_against_measurements": {"summary": "The barriers were compared with published measurements on 249 pairs, whatever face was measured and with a pair's two barriers related by its measured gap, and were 0.45 eV off for electrons and 0.53 for holes (root mean square), with the largest misses on wide gaps. Their differences between two substrates under one metal beat predicting none, though for electrons only narrowly without the gaps of over 5 eV, but those between two metals on one substrate didn't: they were 0.44 eV off against 0.38, though 70% of those measured at 0.2 eV or more had the right sign. The works were compared with those of 62 pairs, mostly from liquid drops on ceramics or glass and then raised by 28% (the median by which the solid metals' calculated surface energies exceed their liquids' measured surface tensions), and were 0.76 J/m² too high on average, most of all on nitrides, SiC and diamond, and their differences were worse than predicting none (1.04 against 0.54 J/m²). The dipole is unchecked. Where two metals' barriers were calculated to differ by 0.65 eV or more, the measured difference was typically a third of that, so a ranking of metals is the calculation's, and may not hold in real contacts. The 25 electron barriers that were calculated at 0.6 eV or less, with 1.5 eV or more for holes, were 0.5 eV too low on average. About a fifth of the library was added after this comparison: most of its magnets, ordered alloys and semimetals, every crystal of over 24 atoms, and those with Pr, Nd or a noble gas. Eleven electron barriers with those metals, seven of them Cr's, were then 0.77 eV off, or 0.43 without Cr on BN, which was 2.2 eV too low. Three more were stopped unfinished.", "properties": {"electron barrier": {"bar": "missed, with an error in a change of substrate of 0.63 eV, against a bar of 0.40 and 1.31 for predicting no change", "least_change_taken_as_resolved": "0.65 eV"}, "hole barrier": {"bar": "missed, with an error in a change of substrate of 0.80 eV, against a bar of 0.40 and 1.71 for predicting no change", "least_change_taken_as_resolved": "0.8 eV"}}, "failed": {"a barrier's change between two metals on one substrate": "an error of 0.44 eV, against a bar of 0.40 and 0.38 for predicting no change", "work of separation": "an error in a change of 1.04 J/m², against a bar of 0.45 and 0.54 for predicting no change"}}, "warnings": ["The 4f electrons of Nd are held in the core, as for a trivalent atom, by pslibrary's PAW files with an added f projector that was set by agreement with VASP.", "Nothing tests how far the two crystals would react in time, or whether this interface could be grown. Other faces, endings or oxygen contents can give very different values."], "caution": "Some of these results are doubtful; see the notes after them.", "substrate": {"formula": "CdSe", "space_group": "F-43m", "lattice_lengths_A": [6.111, 6.111, 6.111], "face": "(100)", "cells_in_the_ending": 2, "outer_planes_before_relaxing": "Cd, Se₂ at 1.5 Å", "on_the_relaxed_bare_face": "each element's outermost atom lies at a depth of 0.0 Å for Cd and 0.1 Å for Se", "hse06_gap_eV": 1.39, "r2scan_rvv10_gap_without_spin_orbit_coupling_eV": 1.01, "spin_orbit_coupling_included": true, "bare_ionisation_energy_eV": 5.83, "bare_electron_affinity_eV": 4.44}, "film": {"formula": "NdS", "space_group": "Fm-3m", "lattice_lengths_A": [5.735, 5.735, 5.735], "face": "(100)", "cells_in_the_ending": 1, "outer_planes_before_relaxing": "NdS, NdS at 2.9 Å", "on_the_relaxed_bare_face": "each element's outermost atom lies at a depth of 0.0 Å for S and 0.3 Å for Nd", "note": "The lattice lengths are the unstrained crystal's, and the bare levels the strained film's.", "bare_work_function_eV": 2.32}, "fit": "9 cells of NdS(100) on 8 of CdSe(100), with [01-1] along [001], in 149.4 Å² and 218 atoms; the film is strained by +0.4% and +0.4% in the plane and +0.1% along its normal", "values": {"electron_barrier_eV": -0.47, "hole_barrier_eV": 1.86, "work_of_separation_J_per_m2": 0.83, "shortest_distance_across_A": 2.9, "interface_dipole_eV": -1.65}, "standard_errors": {"electron_barrier_eV": 0.47, "hole_barrier_eV": 0.47, "interface_dipole_eV": 0.47}, "definitions": {"electron_barrier_eV": "The substrate's conduction edge less the Fermi level.", "hole_barrier_eV": "The Fermi level less the substrate's valence edge.", "work_of_separation_J_per_m2": "The energy to part the interface into two relaxed slabs, with the film still strained.", "shortest_distance_across_A": "The shortest distance between an atom of the substrate and one of the film.", "interface_dipole_eV": "How far joining raises the film's levels against the substrate's, from where a common vacuum level puts them.", "standard_errors": "Rough allowances for tied endings, a field in a slab, charge in r²SCAN's bands or a semimetal's gap on the k-mesh. They aren't statistical, and leave out the method's own error."}, "search": ["the learned potential PET-MAD, with D3's dispersion, relaxed 32 placings of 2 pairs of endings, and has a work of separation of 1.00 J/m² for this one", "CdSe(100) is made neutral by a partly filled outer plane, and ends, before relaxing and in 2 cells of its face, in Cd, Se₂ at 1.5 Å", "NdS ends, before relaxing and in one cell of its face, in NdS, NdS at 2.9 Å", "the potential has no spin, and was given La in place of Nd"], "other_endings": ["in the same DFT with CdSe ending in Se, Cd₂ at 1.5 Å, which ranks 0.28 J/m² behind: electron barrier −0.22 eV, hole barrier 1.61 eV, dipole −3.17 eV and work of separation 0.84 J/m², with a bare ionisation energy of 7.09 eV for CdSe and Nd–Se nearest across (its joined cell's furthest atom, of Cd, moved 1.17 Å; less sure, for charge in r²SCAN's own bands and a negative barrier)"], "bonding": "shortest distance across 2.90 Å (Nd–Se, the film's atom first); contacts within 1.17 times their covalent radii and 0.7 Å of both atoms' shortest: Nd–Se 9.4 per nm² at 2.90–3.40 Å, Nd–Cd 4.0 per nm² at 3.22–3.69 Å", "structure": {"cell_A": [[8.642, 8.642, 0.0], [-8.642, 8.642, 0.0], [0.0, 0.0, 50.4]], "symbols": "Cd Se Se Cd Cd Se Se Cd Cd Se Se Cd Cd Se Se Cd Cd Se Se Cd Cd Se Se Cd Cd Se Se Cd Cd Se Se Cd Cd Se Se Cd Cd Se Se Cd Cd Se Se Cd Cd Se Se Cd Cd Se Se Cd Cd Se Se Cd Cd Se Se Cd Cd Se Se Cd Cd Se Se Cd Cd Se Se Cd Cd Se Se Cd Cd Se Se Cd Cd Se Se Cd Cd Se Se Cd Cd Se Se Cd Cd Se Se Cd Cd Se Se Cd Cd Se Se Cd Cd Se Se Cd Cd Se Se Cd Cd Se Se Cd Cd Se Se Cd Cd Se Se Cd Cd Se Se Cd Nd S Nd S Nd S Nd S Nd S Nd S Nd S Nd S Nd S Nd S Nd S Nd S Nd S Nd S Nd S Nd S Nd S Nd S Nd S Nd S Nd S Nd S Nd S Nd S Nd S Nd S Nd S Nd S Nd S Nd S Nd S Nd S Nd S Nd S Nd S Nd S Nd S Nd S Nd S Nd S Nd S Nd S Nd S Nd S Nd S", "substrate_atoms": 128, "positions_from_the_learned_potential_A": [[8.63, 8.64, 6.92], [1.87, 4.32, 7.04], [-1.88, 4.32, 7.04], [-2.16, 6.48, 8.59], [6.48, 10.8, 8.6], [-0.0, 2.15, 10.14], [-0.01, 6.5, 10.14], [-4.32, 4.32, 11.66], [0.0, 4.32, 11.66], [2.16, 4.32, 13.19], [-2.16, 4.32, 13.19], [2.16, 2.16, 14.72], [-2.16, 2.16, 14.72], [-0.0, 2.16, 16.24], [0.0, 6.48, 16.24], [-8.64, 8.64, 17.77], [0.0, 4.32, 17.77], [2.16, 4.32, 19.3], [-2.16, 4.32, 19.3], [-2.16, 6.48, 20.83], [-2.16, 2.16, 20.83], [0.0, 2.16, 22.36], [0.0, 6.48, 22.36], [-8.64, 8.64, 23.88], [0.0, 4.32, 23.88], [2.15, 4.28, 25.51], [-2.05, 4.42, 25.59], [-6.43, 10.69, 26.95], [2.5, 6.49, 26.95], [-0.03, 1.6, 28.41], [0.41, 6.47, 28.68], [-0.29, 4.13, 27.93], [4.31, 12.96, 6.92], [-2.45, 8.64, 7.04], [-6.21, 8.64, 7.04], [2.16, 2.16, 8.59], [2.16, 15.12, 8.6], [-4.33, 6.47, 10.14], [-4.33, 10.82, 10.14], [-8.64, 8.64, 11.66], [-4.32, 8.64, 11.66], [-2.16, 8.64, 13.19], [-6.48, 8.64, 13.19], [-2.16, 6.48, 14.72], [-6.48, 6.48, 14.72], [-4.32, 6.48, 16.24], [-4.32, 10.8, 16.24], [-4.32, 4.32, 17.77], [-4.32, 8.64, 17.77], [-2.16, 8.64, 19.3], [-6.48, 8.64, 19.3], [-6.48, 10.8, 20.83], [-6.48, 6.48, 20.83], [-4.32, 6.48, 22.36], [-4.32, 10.8, 22.36], [-4.32, 4.32, 23.88], [-4.32, 8.64, 23.88], [-2.14, 8.65, 25.39], [-6.49, 8.59, 25.39], [-2.04, 6.71, 27.33], [-2.19, 10.86, 26.85], [-5.64, 6.7, 28.86], [-4.35, 10.96, 28.52], [-3.59, 8.4, 28.72], [4.31, 4.31, 6.92], [6.19, 8.64, 7.04], [2.44, 8.64, 7.04], [2.16, 10.8, 8.59], [2.16, 6.48, 8.6], [4.32, 6.47, 10.14], [4.32, 10.82, 10.14], [0.0, 8.64, 11.66], [4.32, 8.64, 11.66], [6.48, 8.64, 13.19], [2.16, 8.64, 13.19], [6.48, 6.48, 14.72], [2.16, 6.48, 14.72], [4.32, 6.48, 16.24], [4.32, 10.8, 16.24], [4.32, 4.32, 17.77], [4.32, 8.64, 17.77], [6.48, 8.64, 19.3], [2.16, 8.64, 19.3], [2.16, 10.8, 20.83], [2.16, 6.48, 20.83], [4.32, 6.48, 22.36], [4.32, 10.8, 22.36], [4.32, 4.32, 23.88], [4.32, 8.64, 23.88], [6.45, 8.59, 25.36], [2.17, 8.61, 25.45], [6.18, 6.56, 26.97], [6.23, 10.66, 26.91], [4.34, 6.3, 28.82], [-2.89, 4.18, 28.98], [4.29, 10.02, 28.82], [-0.01, 8.64, 6.92], [1.87, 12.96, 7.04], [-1.88, 12.96, 7.04], [6.48, 6.48, 8.59], [-2.17, 10.8, 8.6], [-0.0, 10.79, 10.14], [-0.01, 15.14, 10.14], [-4.32, 12.96, 11.66], [0.0, 12.96, 11.66], [2.16, 12.96, 13.19], [-2.16, 12.96, 13.19], [2.16, 10.8, 14.72], [-2.16, 10.8, 14.72], [-0.0, 10.8, 16.24], [0.0, 15.12, 16.24], [0.0, 8.64, 17.77], [0.0, 12.96, 17.77], [2.16, 12.96, 19.3], [-2.16, 12.96, 19.3], [6.48, 6.48, 20.83], [-2.16, 10.8, 20.83], [-0.0, 10.8, 22.36], [0.0, 15.12, 22.36], [0.0, 8.64, 23.88], [0.0, 12.96, 23.88], [2.16, 12.73, 25.5], [-2.17, 13.04, 25.45], [1.82, 10.39, 27.31], [1.56, 15.02, 26.62], [-0.36, 10.39, 28.73], [-0.32, 15.11, 28.49], [2.97, 12.66, 28.49], [-1.49, 13.88, 43.22], [1.39, 13.88, 43.48], [1.39, 13.88, 40.42], [-1.49, 13.88, 40.4], [-1.49, 13.88, 37.46], [1.39, 13.88, 37.46], [1.37, 13.88, 34.51], [-7.25, 8.11, 34.39], [-1.59, 13.82, 30.73], [1.23, 13.86, 31.64], [-7.25, 8.12, 43.22], [-4.37, 8.12, 43.48], [-4.37, 8.12, 40.42], [-7.25, 8.12, 40.4], [-7.25, 8.11, 37.46], [-4.37, 8.11, 37.46], [-4.37, 8.11, 34.54], [-4.39, 10.98, 34.49], [-7.37, 8.07, 30.77], [-4.33, 8.13, 31.67], [-4.37, 11.0, 43.22], [-1.49, 11.0, 43.48], [-1.49, 11.0, 40.42], [-4.37, 11.0, 40.4], [-4.37, 11.0, 37.46], [-1.49, 11.0, 37.46], [-1.49, 11.0, 34.56], [-1.5, 13.88, 34.45], [-4.4, 10.94, 31.53], [-1.54, 11.04, 31.73], [1.39, 11.0, 43.22], [4.27, 11.0, 43.48], [4.27, 11.0, 40.42], [1.39, 11.0, 40.4], [1.39, 11.0, 37.46], [4.27, 11.0, 37.46], [4.27, 10.99, 34.54], [-4.38, 5.23, 34.41], [1.39, 11.01, 31.07], [4.23, 10.98, 31.68], [-4.37, 5.24, 43.22], [-1.49, 5.24, 43.48], [-1.49, 5.24, 40.42], [-4.37, 5.24, 40.4], [-4.37, 5.23, 37.46], [-1.49, 5.23, 37.46], [-1.48, 5.24, 34.55], [-1.48, 8.12, 34.39], [-4.39, 5.26, 31.3], [-1.4, 5.3, 31.73], [-1.49, 8.12, 43.22], [1.39, 8.12, 43.48], [1.39, 8.12, 40.42], [-1.49, 8.12, 40.4], [-1.49, 8.11, 37.46], [1.39, 8.11, 37.46], [1.39, 8.12, 34.55], [1.38, 11.0, 34.39], [-1.32, 8.15, 30.95], [1.46, 8.16, 31.65], [4.27, 8.12, 43.22], [7.15, 8.12, 43.48], [7.15, 8.12, 40.42], [4.27, 8.12, 40.4], [4.27, 8.11, 37.46], [7.15, 8.11, 37.46], [7.16, 8.11, 34.5], [-1.5, 2.35, 34.37], [4.3, 8.05, 31.37], [7.15, 8.06, 31.57], [-1.49, 2.36, 43.22], [1.39, 2.36, 43.48], [1.39, 2.36, 40.42], [-1.49, 2.36, 40.4], [-1.49, 2.35, 37.46], [1.39, 2.35, 37.46], [1.37, 2.35, 34.52], [1.39, 5.24, 34.39], [-1.57, 2.39, 31.03], [1.36, 2.36, 31.6], [1.39, 5.24, 43.22], [4.27, 5.24, 43.48], [4.27, 5.24, 40.42], [1.39, 5.24, 40.4], [1.39, 5.23, 37.46], [4.27, 5.23, 37.46], [4.27, 5.23, 34.61], [4.28, 8.11, 34.43], [1.46, 5.28, 31.28], [4.32, 5.14, 31.81]], "relaxed_positions_A": [[8.63, 8.64, 6.92], [1.87, 4.32, 7.04], [-1.88, 4.32, 7.04], [-2.16, 6.48, 8.59], [6.48, 10.8, 8.6], [-0.0, 2.15, 10.14], [-0.01, 6.5, 10.14], [-4.32, 4.32, 11.66], [0.0, 4.32, 11.66], [2.16, 4.32, 13.19], [-2.16, 4.32, 13.19], [2.16, 2.16, 14.72], [-2.16, 2.16, 14.72], [0.0, 2.16, 16.24], [0.0, 6.48, 16.24], [-8.64, 8.64, 17.77], [0.0, 4.32, 17.77], [2.16, 4.32, 19.3], [-2.16, 4.32, 19.3], [-2.16, 6.48, 20.83], [-2.16, 2.16, 20.83], [0.0, 2.16, 22.36], [0.0, 6.48, 22.36], [-8.64, 8.64, 23.88], [0.0, 4.32, 23.88], [2.14, 4.19, 25.5], [-2.08, 4.53, 25.51], [-6.49, 10.57, 27.04], [2.38, 6.44, 26.89], [-0.15, 1.42, 28.4], [0.47, 6.28, 28.73], [-0.29, 3.97, 27.9], [4.31, 12.96, 6.92], [-2.45, 8.64, 7.04], [-6.21, 8.64, 7.04], [2.16, 2.16, 8.59], [2.16, 15.12, 8.6], [-4.33, 6.47, 10.14], [-4.33, 10.82, 10.14], [-8.64, 8.64, 11.66], [-4.32, 8.64, 11.66], [-2.16, 8.64, 13.19], [-6.48, 8.64, 13.19], [-2.16, 6.48, 14.72], [-6.48, 6.48, 14.72], [-4.32, 6.48, 16.24], [-4.32, 10.8, 16.24], [-4.32, 4.32, 17.77], [-4.32, 8.64, 17.77], [-2.16, 8.64, 19.3], [-6.48, 8.64, 19.3], [-6.48, 10.8, 20.83], [-6.48, 6.48, 20.83], [-4.32, 6.48, 22.36], [-4.32, 10.8, 22.36], [-4.32, 4.32, 23.88], [-4.32, 8.64, 23.88], [-2.16, 8.64, 25.43], [-6.51, 8.5, 25.4], [-2.01, 6.78, 27.56], [-2.13, 10.9, 26.9], [-5.57, 6.78, 28.82], [-4.37, 11.14, 28.48], [-3.64, 8.6, 28.7], [4.31, 4.31, 6.92], [6.19, 8.64, 7.04], [2.44, 8.64, 7.04], [2.16, 10.8, 8.59], [2.16, 6.48, 8.6], [4.32, 6.47, 10.14], [4.32, 10.82, 10.14], [0.0, 8.64, 11.66], [4.32, 8.64, 11.66], [6.48, 8.64, 13.19], [2.16, 8.64, 13.19], [6.48, 6.48, 14.72], [2.16, 6.48, 14.72], [4.32, 6.48, 16.24], [4.32, 10.8, 16.24], [4.32, 4.32, 17.77], [4.32, 8.64, 17.77], [6.48, 8.64, 19.3], [2.16, 8.64, 19.3], [2.16, 10.8, 20.83], [2.16, 6.48, 20.83], [4.32, 6.48, 22.36], [4.32, 10.8, 22.36], [4.32, 4.32, 23.88], [4.32, 8.64, 23.88], [6.49, 8.62, 25.33], [2.15, 8.57, 25.37], [6.37, 6.63, 27.05], [6.01, 10.85, 26.74], [4.29, 6.94, 28.64], [-2.87, 4.26, 28.94], [4.22, 9.57, 28.31], [-0.01, 8.64, 6.92], [1.87, 12.96, 7.04], [-1.88, 12.96, 7.04], [6.48, 6.48, 8.59], [-2.17, 10.8, 8.6], [-0.0, 10.79, 10.14], [-0.01, 15.14, 10.14], [-4.32, 12.96, 11.66], [0.0, 12.96, 11.66], [2.16, 12.96, 13.19], [-2.16, 12.96, 13.19], [2.16, 10.8, 14.72], [-2.16, 10.8, 14.72], [0.0, 10.8, 16.24], [0.0, 15.12, 16.24], [0.0, 8.64, 17.77], [0.0, 12.96, 17.77], [2.16, 12.96, 19.3], [-2.16, 12.96, 19.3], [6.48, 6.48, 20.83], [-2.16, 10.8, 20.83], [0.0, 10.8, 22.36], [0.0, 15.12, 22.36], [0.0, 8.64, 23.88], [0.0, 12.96, 23.88], [2.14, 12.73, 25.48], [-2.17, 13.08, 25.45], [1.81, 10.51, 27.13], [1.51, 14.95, 26.77], [-0.27, 10.1, 28.65], [-0.36, 14.73, 28.7], [3.1, 12.5, 28.59], [-1.49, 13.97, 42.95], [1.39, 13.97, 43.21], [1.39, 13.97, 40.14], [-1.49, 13.97, 40.12], [-1.49, 13.96, 37.19], [1.39, 13.96, 37.19], [1.39, 13.96, 34.39], [-7.25, 8.2, 34.23], [-1.5, 13.99, 31.33], [1.37, 13.95, 31.6], [-7.25, 8.21, 42.95], [-4.37, 8.21, 43.21], [-4.37, 8.21, 40.14], [-7.25, 8.21, 40.12], [-7.25, 8.2, 37.19], [-4.37, 8.2, 37.19], [-4.36, 8.21, 34.37], [-4.38, 11.07, 34.33], [-7.4, 8.1, 30.65], [-4.3, 8.24, 31.54], [-4.37, 11.09, 42.95], [-1.49, 11.09, 43.21], [-1.49, 11.09, 40.14], [-4.37, 11.09, 40.12], [-4.37, 11.08, 37.19], [-1.49, 11.08, 37.19], [-1.51, 11.09, 34.38], [-1.49, 13.97, 34.27], [-4.39, 11.09, 31.47], [-1.52, 11.1, 31.55], [1.39, 11.09, 42.95], [4.27, 11.09, 43.21], [4.27, 11.09, 40.14], [1.39, 11.09, 40.12], [1.39, 11.08, 37.19], [4.27, 11.08, 37.19], [4.26, 11.05, 34.34], [-4.37, 5.31, 34.25], [1.35, 11.09, 30.96], [4.23, 11.03, 31.51], [-4.37, 5.33, 42.95], [-1.49, 5.33, 43.21], [-1.49, 5.33, 40.14], [-4.37, 5.33, 40.12], [-4.37, 5.32, 37.19], [-1.49, 5.32, 37.19], [-1.49, 5.32, 34.4], [-1.48, 8.21, 34.22], [-4.36, 5.33, 31.25], [-1.45, 5.4, 31.64], [-1.49, 8.21, 42.95], [1.39, 8.21, 43.21], [1.39, 8.21, 40.14], [-1.49, 8.21, 40.12], [-1.49, 8.2, 37.19], [1.39, 8.2, 37.19], [1.42, 8.2, 34.36], [1.38, 11.08, 34.21], [-1.3, 8.21, 30.88], [1.44, 8.25, 31.51], [4.27, 8.21, 42.95], [7.15, 8.21, 43.21], [7.15, 8.21, 40.14], [4.27, 8.21, 40.12], [4.27, 8.2, 37.19], [7.15, 8.2, 37.19], [7.15, 8.21, 34.35], [-1.5, 2.44, 34.18], [4.26, 8.12, 31.46], [7.13, 8.26, 31.47], [-1.49, 2.45, 42.95], [1.39, 2.45, 43.21], [1.39, 2.45, 40.14], [-1.49, 2.45, 40.12], [-1.49, 2.44, 37.19], [1.39, 2.44, 37.19], [1.39, 2.44, 34.34], [1.39, 5.32, 34.31], [-1.54, 2.5, 31.03], [1.37, 2.4, 31.46], [1.39, 5.33, 42.95], [4.27, 5.33, 43.21], [4.27, 5.33, 40.14], [1.39, 5.33, 40.12], [1.39, 5.32, 37.19], [4.27, 5.32, 37.19], [4.26, 5.31, 34.37], [4.28, 8.19, 34.32], [1.41, 5.34, 31.47], [4.29, 5.25, 31.54]], "largest_force_eV_per_A": 0.063}, "notes_on_the_results": {"known_limit": "Against measurements of liquid metals on crystals with a gap, this method's works of separation did worse than predicting no change. They are those of ideal, clean faces, and can be many times the measured ones, above all on diamond, SiC and nitrides. Our DFT code often warns that a k-mesh, which is shifted off Γ, lacks the crystal's symmetry. For 107 bulk crystals with that warning, the HSE06 gaps were within 0.1 eV of VASP's. Its effect on the slabs is untested. ", "warnings": ["CdSe's bare levels, and so the dipole, are those of its partly filled plane, and may be far from a real surface's. So may the line-up, where the crystals hardly bond.", "The Fermi level has reached r²SCAN's own conduction band, whose carriers hold it back, so the barriers are less sure. The edges are read just behind the relaxed atoms.", "A negative barrier's size isn't reliable, since the edges were corrected after the charge had settled, and the k-mesh misses the band's extremum. It means that there is little or no barrier, and that the other is about the gap.", "The joined cell has rearranged, moving an atom of Cd in CdSe by 3.4 Å, and another search could end elsewhere.", "The crystals have begun to react or mix, and the values include that. These atoms have lost at least half of their shortest bonds to their own crystal, and are bonded to the other: 1 Cd of CdSe (from Se to Nd).", "Alone, the slab of CdSe has rearranged, moving an atom of Cd by 1.4 Å. Its bare levels are that slab's, and the work is measured against it."]}, "run_times": ["structure search with the learned potential PET-MAD and D3 (218 atoms): 586 s on 16 vCPUs (AMD EPYC).", "r²SCAN+rVV10 potentials and edges of a bulk crystal in our DFT code (2 atoms): 6 s on 16 vCPUs (Intel Xeon).", "HSE06 band edges of a bulk crystal in our DFT code (2 atoms): 11 s on 16 vCPUs (Intel Xeon).", "r²SCAN+rVV10 relaxation of a slab in our DFT code, 5 runs (90 to 218 atoms): 170 to 4,090 s each on 16 vCPUs (Intel Xeon).", "r²SCAN+rVV10 single point of a slab in our DFT code, 4 runs (90 to 218 atoms): 90 to 549 s each on 16 vCPUs (AMD EPYC, Intel Xeon).", "r²SCAN+rVV10 single point of a slab in our DFT code (218 atoms): 550 s on 60 vCPUs (Intel Xeon).", "r²SCAN+rVV10 single point of a slab in our DFT code, with no result as it stopped with an error, 2 runs: 454 to 602 s each on 16 vCPUs (Intel Xeon)."]}